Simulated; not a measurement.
{"material": "R-3m TlBiS₂(0001) on P6₃/mmc WS₂(0001)", "family": "junctions of semiconductors and insulators", "design": {"substrate": "WS2", "film": "TlBiS2", "fit": 1}, "method": "One abrupt interface between two stoichiometric slabs in vacuum, at 0 K, with the film strained to the substrate. Indices are on the axes of each space group's standard setting. Each crystal was relaxed beforehand in r²SCAN+rVV10 in VASP. The learned potential PET-MAD ranked its faces and endings, and with D3 chose the arrangement, and but for magnetic metals and some other magnets set the film's thinning and inner displacements and each slab's far face, which DFT holds as they are. r²SCAN+rVV10 in our DFT code (PAW, 480 eV, dipole correction) relaxed up to 6 Å on each side of the interface, and the same atoms of each slab alone, for up to three pairs of endings. The values are those of the pair with the highest work of separation less the cost of its two cuts, which is the potential's less what the bare slabs gain in DFT. Band edges are those of the unstrained bulk crystals in HSE06, plus any spin–orbit shift, lined up by the atoms' potentials in each slab's middle, and followed to the interface along any field there. The spin–orbit shifts of TlBiS₂ are HSE06's own, on that build. They're how far the whole zone's edges move, against the mean potential, when the coupling is turned on. The spin–orbit shifts of WS₂ are from r²SCAN in VASP.", "check_against_measurements": {"summary": "The valence offsets were compared with published measurements on 103 pairs, whatever face was measured, and the conduction offsets on 40, many of them derived from measured gaps. They were 0.91 and 0.93 eV off (root mean square). Half of the valence offsets were within 0.38 eV, but 19 missed by over 1 eV, and the worst by 3.9 eV. Sorted afterwards, those with a face that is said to be made neutral by a partly filled plane, or with a warning of a field, did no better than predicting no change, and those with a gap of over 6 eV were about 1.2 eV off. The work and the dipole are unchecked. About a fifth of the library was added after this comparison: most of its magnets, ordered alloys and semimetals, every crystal of over 24 atoms, and those with Pr, Nd or a noble gas.", "properties": {"valence offset": {"bar": "missed, with a mean error in a change of 0.92 eV, against a bar of 0.35 and 1.76 for predicting no change", "least_change_taken_as_resolved": "0.95 eV"}, "conduction offset": {"bar": "missed, with a mean error in a change of 0.70 eV, against a bar of 0.35 and 1.42 for predicting no change", "least_change_taken_as_resolved": "0.95 eV"}}}, "known_limit": "Our DFT code often warns that a k-mesh, which is shifted off Γ, lacks the crystal's symmetry. For 107 bulk crystals with that warning, the HSE06 gaps were within 0.1 eV of VASP's. Its effect on the slabs is untested.", "warnings": ["Nothing tests how far the two crystals would react in time, or whether this interface could be grown. Other faces, endings or oxygen contents can give very different values."], "caution": "Some of these results are doubtful; see the notes after them.", "substrate": {"formula": "WS2", "space_group": "P6_3/mmc", "lattice_lengths_A": [3.167, 3.167, 12.419], "face": "(0001)", "cells_in_the_ending": 1, "outer_planes_before_relaxing": "S, W at 1.6 Å", "on_the_relaxed_bare_face": "each element's outermost atom lies at a depth of 0.0 Å for S and 1.6 Å for W", "hse06_gap_eV": 1.5, "r2scan_rvv10_gap_without_spin_orbit_coupling_eV": 1.11, "spin_orbit_coupling_included": true, "bare_ionisation_energy_eV": 5.46, "bare_electron_affinity_eV": 3.96}, "film": {"formula": "TlBiS2", "space_group": "R-3m", "lattice_lengths_A": [4.101, 4.101, 22.053], "face": "(0001)", "cells_in_the_ending": 2, "outer_planes_before_relaxing": "Tl, S₂ at 2.1 Å", "on_the_relaxed_bare_face": "each element's outermost atom lies at a depth of 0.0 Å for Tl, 1.8 Å for S and 3.3 Å for Bi", "note": "The lattice lengths are the unstrained crystal's, and the bare levels the strained film's.", "hse06_gap_eV": 0.23, "r2scan_rvv10_gap_without_spin_orbit_coupling_eV": 0.58, "spin_orbit_coupling_included": true, "bare_ionisation_energy_eV": 4.3, "bare_electron_affinity_eV": 4.07}, "fit": "4 cells of TlBiS₂(0001) on 7 of WS₂(0001), with [11-20] along [5-4-10], in 60.8 Å² and 132 atoms; the film is strained by +2.2% and +2.2% in the plane and −2.4% along its normal", "values": {"valence_offset_eV": 0.97, "conduction_offset_eV": -0.29, "work_of_separation_J_per_m2": 0.21, "shortest_distance_across_A": 3.32, "interface_dipole_eV": -0.18, "alignment": "straddling (type I), with the lower conduction edge in TlBiS₂ and the higher valence edge in TlBiS₂"}, "standard_errors": {}, "definitions": {"valence_offset_eV": "The film's valence edge less the substrate's.", "conduction_offset_eV": "The film's conduction edge less the substrate's.", "work_of_separation_J_per_m2": "The energy to part the interface into two relaxed slabs, with the film still strained.", "shortest_distance_across_A": "The shortest distance between an atom of the substrate and one of the film.", "interface_dipole_eV": "How far joining raises the film's levels against the substrate's, from where a common vacuum level puts them."}, "search": ["the learned potential PET-MAD, with D3's dispersion, relaxed 32 placings, and has a work of separation of 0.29 J/m² for this one", "WS₂ ends, before relaxing and in one cell of its face, in S, W at 1.6 Å", "TlBiS₂(0001) is made neutral by a partly filled outer plane, and ends, before relaxing and in 2 cells of its face, in Tl, S₂ at 2.1 Å"], "other_endings": [], "bonding": "shortest distance across 3.32 Å (Tl–S, the film's atom first); contacts within 1.17 times their covalent radii and 0.7 Å of both atoms' shortest: none", "structure": {"cell_A": [[-1.584, 8.229, 0.0], [-6.335, -5.486, 0.0], [0.0, 0.0, 60.48]], "symbols": "S W S S W S S W S S W S S W S S W S S W S S W S S W S S W S S W S S W S S W S S W S S W S S W S S W S S W S S W S S W S S W S S W S S W S S W S S W S S W S S W S S W S Tl S S Bi Bi S S Tl Tl S S Bi Bi S S Tl Tl S S Bi Bi S S Tl Tl S S Bi Bi S S Tl Tl S S Bi Bi S S Tl Tl S S Bi Bi S S Tl", "substrate_atoms": 84, "positions_from_the_learned_potential_A": [[-3.17, -1.83, 7.45], [-4.75, -0.92, 9.01], [-3.17, -1.83, 10.58], [-4.75, -0.91, 13.63], [-3.17, -1.83, 15.19], [-4.75, -0.91, 16.75], [-3.17, -1.83, 19.84], [-4.75, -0.91, 21.4], [-3.17, -1.83, 22.96], [-4.74, -0.92, 26.02], [-3.15, -1.83, 27.58], [-4.74, -0.92, 29.14], [-4.75, 0.91, 7.45], [-6.34, 1.83, 9.01], [-4.75, 0.91, 10.58], [-6.33, 1.83, 13.63], [-4.75, 0.91, 15.19], [-6.33, 1.83, 16.75], [-4.75, 0.91, 19.84], [-6.33, 1.83, 21.4], [-4.75, 0.91, 22.96], [-6.32, 1.82, 26.01], [-4.74, 0.91, 27.58], [-6.34, 1.83, 29.13], [-1.58, 0.91, 7.45], [-3.17, 1.83, 9.01], [-1.58, 0.91, 10.58], [-3.17, 1.83, 13.63], [-1.58, 0.91, 15.19], [-3.17, 1.83, 16.75], [-1.58, 0.91, 19.84], [-3.17, 1.83, 21.4], [-1.58, 0.91, 22.96], [-3.16, 1.82, 26.01], [-1.57, 0.9, 27.58], [-3.15, 1.82, 29.14], [-3.17, 3.66, 7.45], [-4.75, 4.57, 9.01], [-3.17, 3.66, 10.58], [-4.75, 4.57, 13.63], [-3.17, 3.66, 15.19], [-4.75, 4.57, 16.75], [-3.17, 3.66, 19.84], [-4.75, 4.57, 21.4], [-3.17, 3.66, 22.96], [-4.74, 4.57, 26.01], [-3.15, 3.65, 27.57], [-4.73, 4.56, 29.12], [-6.33, 3.66, 7.45], [-6.34, -3.66, 9.01], [-6.33, 3.66, 10.58], [-6.33, -3.66, 13.63], [-6.33, 3.66, 15.19], [-6.33, -3.66, 16.75], [-6.33, 3.66, 19.84], [-6.33, -3.66, 21.4], [-6.33, 3.66, 22.96], [-6.33, -3.66, 26.02], [-6.33, 3.66, 27.57], [-6.33, -3.66, 29.14], [-6.33, -1.83, 7.45], [-1.58, 4.57, 9.01], [-6.33, -1.83, 10.58], [-1.58, 4.57, 13.63], [-6.33, -1.83, 15.19], [-1.58, 4.57, 16.75], [-6.33, -1.83, 19.84], [-1.58, 4.57, 21.4], [-6.33, -1.83, 22.96], [-1.57, 4.56, 26.01], [-6.33, -1.83, 27.58], [-1.57, 4.57, 29.14], [-1.58, 6.4, 7.45], [-1.58, -0.92, 9.01], [-1.58, 6.4, 10.58], [-1.58, -0.91, 13.63], [-1.58, 6.4, 15.19], [-1.58, -0.91, 16.75], [-1.58, 6.4, 19.84], [-1.58, -0.91, 21.4], [-1.58, 6.4, 22.96], [-1.58, -0.92, 26.01], [-1.58, 6.39, 27.57], [-1.58, -0.92, 29.14], [-4.22, -2.96, 53.03], [-3.62, 5.69, 51.14], [-6.55, 2.99, 51.2], [-6.65, -3.43, 49.64], [-4.29, 3.43, 49.66], [-4.41, -3.0, 48.1], [-1.81, 3.9, 48.14], [-6.67, 2.96, 46.04], [-3.51, 5.71, 46.04], [-4.3, 3.42, 43.98], [-6.67, -3.44, 43.98], [-1.92, 3.88, 42.46], [-4.3, -2.98, 42.46], [-6.67, 2.97, 40.93], [-3.51, 5.71, 40.93], [-6.67, -3.44, 38.87], [-4.3, 3.42, 38.87], [-4.22, -2.96, 36.9], [-1.21, -0.23, 36.86], [-3.55, 5.71, 35.31], [-6.68, 2.96, 35.31], [-6.64, -3.41, 33.88], [-4.39, 3.44, 33.79], [-4.46, -2.93, 31.98], [-5.01, 1.15, 53.03], [-2.83, 1.57, 51.14], [-5.76, -1.13, 51.2], [-7.44, 0.69, 49.64], [-3.5, -0.69, 49.66], [-5.21, 1.11, 48.1], [-1.02, -0.22, 48.14], [-5.88, -1.15, 46.04], [-2.71, 1.59, 46.04], [-3.5, -0.69, 43.98], [-7.46, 0.68, 43.98], [-1.13, -0.23, 42.46], [-5.09, 1.14, 42.46], [-5.88, -1.15, 40.93], [-2.71, 1.59, 40.93], [-7.46, 0.68, 38.87], [-3.51, -0.69, 38.87], [-5.03, 1.16, 36.9], [-1.99, 3.86, 36.86], [-2.71, 1.61, 35.33], [-5.91, -1.13, 35.32], [-7.39, 0.7, 33.84], [-3.56, -0.71, 33.83], [-5.05, 1.13, 31.99]], "relaxed_positions_A": [[-3.17, -1.83, 7.45], [-4.75, -0.92, 9.01], [-3.17, -1.83, 10.58], [-4.75, -0.91, 13.63], [-3.17, -1.83, 15.19], [-4.75, -0.91, 16.75], [-3.17, -1.83, 19.84], [-4.75, -0.91, 21.4], [-3.17, -1.83, 22.96], [-4.75, -0.91, 26.05], [-3.16, -1.83, 27.61], [-4.75, -0.91, 29.18], [-4.75, 0.91, 7.45], [-6.34, 1.83, 9.01], [-4.75, 0.91, 10.58], [-6.33, 1.83, 13.63], [-4.75, 0.91, 15.19], [-6.33, 1.83, 16.75], [-4.75, 0.91, 19.84], [-6.33, 1.83, 21.4], [-4.75, 0.91, 22.96], [-6.33, 1.83, 26.04], [-4.75, 0.92, 27.61], [-6.34, 1.83, 29.16], [-1.58, 0.91, 7.45], [-3.17, 1.83, 9.01], [-1.58, 0.91, 10.58], [-3.17, 1.83, 13.63], [-1.58, 0.91, 15.19], [-3.17, 1.83, 16.75], [-1.58, 0.91, 19.84], [-3.17, 1.83, 21.4], [-1.58, 0.91, 22.96], [-3.16, 1.82, 26.04], [-1.58, 0.91, 27.61], [-3.16, 1.83, 29.17], [-3.17, 3.66, 7.45], [-4.75, 4.57, 9.01], [-3.17, 3.66, 10.58], [-4.75, 4.57, 13.63], [-3.17, 3.66, 15.19], [-4.75, 4.57, 16.75], [-3.17, 3.66, 19.84], [-4.75, 4.57, 21.4], [-3.17, 3.66, 22.96], [-4.74, 4.57, 26.04], [-3.16, 3.65, 27.6], [-4.73, 4.56, 29.16], [-6.33, 3.66, 7.45], [-6.34, -3.66, 9.01], [-6.33, 3.66, 10.58], [-6.33, -3.66, 13.63], [-6.33, 3.66, 15.19], [-6.33, -3.66, 16.75], [-6.33, 3.66, 19.84], [-6.33, -3.66, 21.4], [-6.33, 3.66, 22.96], [-6.33, -3.66, 26.05], [-6.33, 3.66, 27.61], [-6.33, -3.66, 29.17], [-6.33, -1.83, 7.45], [-1.58, 4.57, 9.01], [-6.33, -1.83, 10.58], [-1.58, 4.57, 13.63], [-6.33, -1.83, 15.19], [-1.58, 4.57, 16.75], [-6.33, -1.83, 19.84], [-1.58, 4.57, 21.4], [-6.33, -1.83, 22.96], [-1.57, 4.57, 26.04], [-6.33, -1.83, 27.61], [-1.58, 4.57, 29.18], [-1.58, 6.4, 7.45], [-1.58, -0.92, 9.01], [-1.58, 6.4, 10.58], [-1.58, -0.91, 13.63], [-1.58, 6.4, 15.19], [-1.58, -0.91, 16.75], [-1.58, 6.4, 19.84], [-1.58, -0.91, 21.4], [-1.58, 6.4, 22.96], [-1.58, -0.92, 26.05], [-1.58, 6.4, 27.61], [-1.58, -0.92, 29.18], [-4.22, -2.94, 53.14], [-3.62, 5.71, 51.25], [-6.55, 3.01, 51.32], [-6.65, -3.4, 49.76], [-4.29, 3.45, 49.77], [-4.41, -2.98, 48.21], [-1.81, 3.92, 48.26], [-6.67, 2.99, 46.16], [-3.5, 5.73, 46.16], [-4.3, 3.45, 44.1], [-6.67, -3.41, 44.1], [-1.92, 3.9, 42.57], [-4.3, -2.95, 42.57], [-6.67, 2.99, 41.05], [-3.5, 5.73, 41.05], [-6.67, -3.41, 38.99], [-4.3, 3.45, 38.99], [-4.22, -2.96, 36.91], [-1.2, -0.24, 36.89], [-3.54, 5.72, 35.4], [-6.69, 2.96, 35.36], [-6.65, -3.42, 33.9], [-4.37, 3.44, 33.82], [-4.42, -2.95, 32.15], [-5.01, 1.18, 53.14], [-2.82, 1.6, 51.25], [-5.76, -1.11, 51.32], [-7.44, 0.71, 49.76], [-3.5, -0.67, 49.77], [-5.2, 1.14, 48.21], [-1.02, -0.19, 48.26], [-5.88, -1.13, 46.16], [-2.71, 1.62, 46.16], [-3.5, -0.67, 44.1], [-7.46, 0.7, 44.1], [-1.13, -0.21, 42.57], [-5.09, 1.16, 42.57], [-5.88, -1.12, 41.05], [-2.71, 1.62, 41.05], [-7.46, 0.7, 38.99], [-3.5, -0.67, 38.99], [-5.05, 1.16, 36.92], [-1.97, 3.86, 36.9], [-2.71, 1.61, 35.41], [-5.91, -1.12, 35.38], [-7.38, 0.7, 33.87], [-3.55, -0.72, 33.85], [-5.07, 1.12, 32.15]], "largest_force_eV_per_A": 0.049}, "notes_on_the_results": {"warnings": ["TlBiS₂'s bare levels, and so the dipole, are those of its partly filled plane, and may be far from a real surface's. So may the line-up, where the crystals hardly bond.", "Spin–orbit coupling may close or invert TlBiS₂'s gap, so its edges may be out by a few tenths of an eV.", "The comparison with measurements had no search of the whole zone, and took every spin–orbit shift from r²SCAN, so it doesn't test how the edges of TlBiS₂ are found here."]}, "run_times": ["structure search with the learned potential PET-MAD and D3 (132 atoms): 188 s on 16 vCPUs (AMD EPYC).", "r²SCAN+rVV10 potentials and edges of a bulk crystal in our DFT code, 2 runs (4 to 6 atoms): 7 s each on 16 vCPUs (AMD EPYC, Intel Xeon).", "HSE06 band edges of a bulk crystal in our DFT code, 2 runs (4 to 6 atoms): 9 to 10 s each on 16 vCPUs (AMD EPYC, Intel Xeon).", "r²SCAN+rVV10 relaxation of a slab in our DFT code, 3 runs (48 to 132 atoms): 40 to 444 s each on 16 vCPUs (AMD EPYC, Intel Xeon).", "r²SCAN+rVV10 single point of a slab in our DFT code, 3 runs (48 to 132 atoms): 48 to 282 s each on 16 vCPUs (AMD EPYC, Intel Xeon).", "HSE06 band edges of WS₂, at listed points and over the zone, in our DFT code (6 atoms): 9 s on 16 vCPUs (AMD EPYC).", "HSE06 band edges of TlBiS₂, at listed points and over the zone, in our DFT code (4 atoms): 13 s on 16 vCPUs (AMD EPYC).", "HSE06 band edges of TlBiS₂ over the zone, without and with spin–orbit coupling, each started from r²SCAN, in our DFT code (4 atoms): 46 s on 16 vCPUs (Intel Xeon)."]}